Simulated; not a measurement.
{"title": "Diffusion of Sn through Mo₂C, as an interstitial", "series": ["Guests in Mo₂C, between the sites", "Sn in conducting carbides, between the sites"], "method": "Plane-wave PAW DFT in our DFT code, in a neutral periodic cell of the ideal crystal, of fixed size, at 0 K, with no zero-point energy or spin–orbit coupling. The learned potential PET-OMat-S 1.0 proposed starting structures, and gives none of the values. r²SCAN relaxed them with quicker settings: a 2×2×2 k-mesh, a smearing of 0.2 eV, coarser grids, larger cores for a host's late metals, and plane waves that fade out around 390 eV. r²SCAN's energies are single points at those structures, on a 6×6×5 mesh (interpolated from a coarser one) with that cutoff at 450 eV and a search for lower electronic and magnetic states, and are extrapolated from a smearing of 0.1 eV to none. PBEsol, RPBE and optB86b-vdW gave single points on the coarse mesh, with spin only where r²SCAN has moments and with those structures stretched to each one's own lattice, and take r²SCAN's correction for the mesh.", "search": "The potential found 20 forms and tried 74 paths between them. r²SCAN then made 41 relaxations, screened the saddles that could matter by single points, and made 30 climbing-image elastic bands, from bent starts. No saddle's vibrations were calculated. The search lets the guest push out a host atom that stays near, but adds no other defect to the ideal crystal. This is diffusion through the perfect lattice, while in a real film grain boundaries are often much faster.", "definitions": "The migration barrier is the highest saddle of the lowest path found on which the guest can travel without end, over the defect's lowest form. The highest saddle over the guest's own element is the solution energy plus the barrier. The guest comes from white (β) Sn. The host's formation energy takes its carbon from diamond. A relaxation volume is by how much the defect would swell the crystal at a fixed shape (which the bulk modulus also assumes), and directions are on the conventional cell's three axes.", "known_errors": "Interstitials' barriers in compounds haven't been checked against measurements. In tests, a final mesh 1.6 times as dense moved 9 barriers by 0.01 eV on average (0.4% of their size, and 0.03 eV at most), and 21 vacancies' formation energies by 0.03 eV on average (1.4% of their size, and 0.13 eV at most). Cells of twice the size moved 14 barriers by 0.09 eV on average (3.0% of their size, and 0.39 eV at most), and 12 vacancies' formation energies by 0.07 eV on average (2.3% of their size, and 0.29 eV at most). VASP in our DFT code's place moved 7 barriers by 0.01 eV on average (0.3% of their size, and 0.02 eV at most), and 4 vacancies' formation energies by 0.01 eV on average (0.3% of their size, and 0.02 eV at most). The search can miss a lower path or form. Of 53 routes that a test searched again, twice as hard and with other potentials, 4 ended with a saddle or a resting form over 0.1 eV lower, and 2 with one that much higher, by up to 23% of the barrier. ", "host": {"name": "Mo₂C", "structure": "anti-α-PbO₂ type", "space_group": "Pbcn (60)", "r²SCAN lattice constants, Å": [4.725, 6.052, 5.209], "r²SCAN bulk modulus, GPa": 308, "supercell": "144 sites, at least 12.05 Å from their images", "formation energy, eV per atom": {"r²SCAN": -0.17, "PBEsol": -0.2, "RPBE": -0.18, "optB86b-vdW": -0.19}, "r²SCAN mean Bader charges, e": {"Mo": 0.8, "C": -1.61}, "r²SCAN chemical potentials, in eV from the pure elements'": {"Mo-rich": {"Mo": 0.0, "C": -0.51}, "C-rich": {"Mo": -0.25, "C": 0.0}}}, "values": {"migration barrier, eV": {"r²SCAN": 0.87, "PBEsol": 0.71, "RPBE": 0.69, "optB86b-vdW": 0.71}, "solution energy, eV": {"r²SCAN": 7.47, "PBEsol": 7.54, "RPBE": 7.55, "optB86b-vdW": 7.36}, "highest saddle over the guest's own element, eV": {"r²SCAN": 8.34, "PBEsol": 8.25, "RPBE": 8.24, "optB86b-vdW": 8.08}, "directions": "That barrier is for travel along [0 0 1] or any equivalent.", "migration barrier in all three dimensions, eV": {"r²SCAN": 2.02, "PBEsol": 2.09, "RPBE": 1.89, "optB86b-vdW": 2.02}, "agreement": "r²SCAN, PBEsol, RPBE and optB86b-vdW put the migration barrier from 0.69 to 0.87 eV, a spread of 21% of r²SCAN's value."}, "rates": {"about": "Each is log₁₀ of a rate in s⁻¹, as ν exp(−E/kT) with that functional's energy. ν is 2 THz, the frequency in a sine-shaped well of the limiting hop's r²SCAN height, length and mass. That leaves out the entropy and the number of equivalent hops, which can add two or more decades, and an error of 0.1 eV is 0.75 decades at 400 °C.", "one interstitial's passages over the highest saddle": {"100 °C": {"r²SCAN": 0.5, "PBEsol": 2.7, "RPBE": 3.0, "optB86b-vdW": 2.7}, "400 °C": {"r²SCAN": 5.8, "PBEsol": 7.0, "RPBE": 7.1, "optB86b-vdW": 7.0}, "800 °C": {"r²SCAN": 8.2, "PBEsol": 9.0, "RPBE": 9.1, "optB86b-vdW": 8.9}}}, "the lowest form, in r²SCAN": {"form": "The guest lies off the sites, 0.92 Å from the nearest. Empty or shared sites: Mo (0.9 Å from the guest), C (1.3 Å from the guest), Mo (3.7 Å from the guest). An atom of Mo (2.5 Å from the guest) lies off the sites, 2.28 Å from an atom of C. An atom of C (3.3 Å from the guest) lies off the sites, 2.07 Å from an atom of Mo. An atom of Mo (4.3 Å from the guest) lies off the sites, 2.22 Å from an atom of C.", "guest's nearest atoms' distances, Å": {"Mo": [2.5, 2.53, 2.66, 2.69, 2.75, 2.94, 3.06, 3.16], "C": [2.65, 2.73, 3.24]}, "guest's Bader charge, e": 0.05, "guest's Bader volume, Å³": 17.1, "guest's moment, μB": 0.0, "relaxation volume, Å³": 20.8, "atoms around the guest (x y z from it, Å)": "Mo -1.27 -1.30 1.71; Mo -0.16 0.93 -2.34; C 0.90 -0.73 2.38; Mo -0.12 2.59 0.61; Mo 2.22 -0.71 -1.35; C -1.46 -2.29 -0.34; Mo 2.16 0.79 1.51; Mo -2.58 -0.74 -1.22; Mo -0.23 -2.22 -2.09; Mo -2.65 0.97 1.43; C 0.96 -0.72 -3.01; C 3.17 0.82 -0.32; Mo 2.05 -2.19 1.39; Mo -0.22 0.84 3.20; Mo 2.08 2.34 -1.24"}, "the highest saddle, in r²SCAN": {"on a hop in which": "the guest moves 1.82 Å", "guest's nearest atoms' distances, Å": {"Mo": [2.41, 2.41, 2.69, 2.69, 2.73, 2.73], "C": [2.77, 2.77, 2.82, 2.82, 2.82, 2.83]}, "guest's Bader charge, e": 0.25, "guest's Bader volume, Å³": 15.5, "guest's moment, μB": 0.0, "relaxation volume, Å³": 22.2, "atoms around the guest (x y z from it, Å)": "Mo 1.80 1.41 -0.76; Mo -1.80 -1.41 0.76; Mo -1.19 0.81 -2.27; Mo 1.19 -0.81 2.27; Mo -1.28 2.38 0.35; Mo 1.28 -2.38 -0.35; C -0.02 2.39 -1.40; C 0.02 -2.39 1.40; C 2.39 0.75 1.30; C 2.40 -0.71 -1.30; C -2.39 -0.75 -1.30; C -2.40 0.71 1.30; Mo 1.22 -0.73 -2.99; Mo -1.22 0.73 2.99; Mo 1.23 2.27 2.17; Mo -1.24 -2.27 -2.17"}, "path": {"about": "Energies here are r²SCAN's with the quicker settings, over form A, which is the lowest with the final ones. These hops can be repeated without end, and each round advances the guest by 2.6 Å along [0 0 1] on average.", "forms": {"A": {"energy, eV": 0.0, "form": "The guest lies off the sites, 0.92 Å from the nearest. Empty or shared sites: Mo (0.9 Å from the guest), C (1.3 Å from the guest), Mo (3.7 Å from the guest). An atom of Mo (2.5 Å from the guest) lies off the sites, 2.28 Å from an atom of C. An atom of C (3.3 Å from the guest) lies off the sites, 2.07 Å from an atom of Mo. An atom of Mo (4.3 Å from the guest) lies off the sites, 2.22 Å from an atom of C."}, "B": {"energy, eV": 0.57, "form": "The guest lies off the sites, 1.68 Å from the nearest. Empty or shared sites: Mo (1.7 Å from the guest), Mo (1.7 Å from the guest). An atom of Mo (2.4 Å from the guest) lies off the sites, 2.1 Å from an atom of C. An atom of Mo (2.5 Å from the guest) lies off the sites, 2.1 Å from an atom of C."}}, "hops": [{"from": "B", "to": "B", "in which": "the guest moves 1.82 Å", "top, eV": 0.89}, {"from": "B", "to": "B", "in which": "the guest moves 1.18 Å", "top, eV": 0.69}]}, "run_times": ["r²SCAN relaxation of the perfect supercell, in our DFT code (144 atoms): 133 s on 16 vCPUs (AMD EPYC).", "r²SCAN single points at the full cutoff, on the fine mesh with a search for lower electronic states, and on the coarse mesh, in our DFT code (144 atoms): 696 s on 32 vCPUs (AMD EPYC).", "single points in PBEsol, RPBE, optB86b-vdW, in our DFT code (144 atoms): 395 s on 8 vCPUs (AMD EPYC).", "relaxations of a reference crystal or molecule in each functional, in our DFT code, 8 runs (1 to 12 atoms): 5 to 66 s each on 8 vCPUs (AMD EPYC, Intel Xeon).", "a search for forms and paths with the learned potential PET-OMat-S 1.0, which only proposes structures (145 atoms): 1,856 s on 8 vCPUs (AMD EPYC).", "a stretch of the search for the lowest path, which is many r²SCAN relaxations and elastic bands, in our DFT code (145 atoms): 1,044 s on one H100.", "r²SCAN single points at the full cutoff, on the fine mesh with a search for lower electronic states, and on the coarse mesh, in our DFT code, 6 runs (145 atoms): 41 to 45 s each on one H100.", "single points in PBEsol, RPBE, optB86b-vdW, in our DFT code (145 atoms): 42 s on one H100."]}